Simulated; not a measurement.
{"property": "local vibrational modes of a defect", "host": "hafnon, HfSiO₄", "formula": "HfSiO4", "defect": "Si on a site of Hf paired with Y on a site of Hf", "symbol": "Si_Hf–Y_Hf", "charge": "-1", "space_group_of_the_host": "I4_1/amd", "series": ["Local modes of Si on a site of Hf paired with another defect, in hafnon, HfSiO₄", "Local modes of Si_Hf–Y_Hf in hafnon, HfSiO₄, by charge", "Local modes of Si_Hf–Y_Hf(-1) across hosts"], "method": "Every value is calculated by DFT, and not measured, in the plane-wave PAW program VASP 6.6.1, and is in the meta-GGA r²SCAN unless it's under another method's name. The cell has 180 sites, on the lattice of r²SCAN in our DFT code, with one mean-value k-point, a cutoff of 500 eV and the PAW files Hf_sv_GW, O_GW_new, Si and Y_sv. Its charge has a uniform background, and its forces no correction for that. Each run began with a rough one in PBEsol, from neutral atoms, whose mismatch in charge can set off a BRMIX warning there. The form and spin that it starts from were the lowest at this charge in HSE06, in a search of many sites, shapes and spins in our DFT code, on an earlier build, in which this charge is stable for some Fermi levels. That leaves out states whose carrier spreads into the host's bands. Such a search misses a lower form in about 4% of cases. r²SCAN relaxed that start, and moved the light atom (Si#1) by ±0.02 Å along three axes. The other force constants began as the perfect supercell's in r²SCAN, with guessed springs for new bonds. Those that a local mode needs were then calculated, by further moves along it, until at least 95% of it lay along calculated moves. That analysis is by our own code. To compare methods, r²SCAN, the screened hybrid HSE06 and the GGAs PBEsol and RPBE were each set to relax the defect in a cell of 96 sites with one k-point, and to move it there along the highest of those modes, up to three (only the highest of a degenerate set), allowing for a small change in their shape. All keep that one lattice. Each method's own would change its values. There is no dispersion term, spin–orbit coupling, temperature or zero-point expansion of the lattice.", "lab_check": "For modes of heavier atoms, r²SCAN passed a check against 45 measured lines in semiconductors, with none in an oxide. It found no mode for one. Its harmonic values of the rest were 2.0% off on average and 9% at worst, and its changes between defects in one host were 8% off, with the right sign in 269 of the 270 that were over 3%. HSE06 was about 2% off, and PBEsol and RPBE 3 to 4% too low. Over both H and heavier atoms, 45 isotope shifts were 4.6% off. Most of the measured lines were read in abstracts, reviews and tables, and no mode in a gap of the host's bands was among them.", "known_error": "Most defects' modes in such crystals differ by under 3% between this cell and a smaller one. But among those for which the smaller was given up, as here, they differed by up to 15%, and no cell larger than this one was tried. Harder PAW files at 950 eV changed 115 defects' modes by 0.5% on average and 7% at most. Moving every atom changed three defects' by at most 0.2%. A mode near a band's edge can count as local in one cell and not in another, and one can be missed if it's weakly localised, above all in a gap, or if it lies mostly on a displaced neighbour. Under 1,000 cm⁻¹ HSE06's values, which come from its forces, are now and then rough. ", "definitions": "A local mode here lies outside the perfect crystal's phonon bands (over 1% above their top, or in a gap and 2.5% clear of them), and has at least 30% of its kinetic energy on the light atoms and their neighbours. The defect's other atoms may have modes of their own, which are given apart, and only where they were calculated and lie over 2% above the bands. The point group is that of the atoms within about 3 Å of the defect, to 0.05 Å. Modes that it makes degenerate are given as one, at their mean, since the cell's shape and its k-points can split them, and can lower the point group too. Wavenumbers are harmonic unless they're called anharmonic, and are for each element's commonest isotope. Whether a mode shows in infrared absorption or Raman scattering isn't calculated. A light atom's force constants and own wavenumbers are with every other atom held, along its three principal axes, and aren't lines of a spectrum. Its quartiles are those of the wavenumbers among which its kinetic energy along that axis is shared once all atoms move. Inside the host's bands these are rough, since they rest mostly on the perfect crystal's force constants, and are no sharp lines. A small v is a vacancy.", "notes": ["A smaller cell, of 96 sites, was tried first and given up. A light atom's bond came out 1.4% off the search's."], "structure_in_r²SCAN": {"shape": "One Si lies 0.58 Å from an 8-fold site of Hf, with 5 O at 1.73 to 1.98 Å and 1 Si at 2.59 Å. One Y lies on an 8-fold site of Hf, with 8 O at 2.17 to 2.49 Å. Those two atoms are 3.26 Å apart.", "point_group": "Cs", "atoms_Å": {"Si#1": "0.000 0.000 0.000", "O#2": "0.001 0.899 1.473", "O#3": "1.775 -0.195 -0.064", "O#4": "-1.776 -0.192 -0.065", "O#5": "-0.001 1.534 -0.929", "O#6": "-0.001 -1.413 1.381", "Si#7": "0.000 -0.305 2.571", "Y#8": "-0.008 3.098 1.014"}, "largest_force_left_eV/Å": 0.01}, "electrons_in_r²SCAN": {"net_spin_μB": 0, "least_gap_within_one_spin_at_the_k_point_eV": 5.24, "energies_of_other_net_spins_above_it_unrelaxed_with_96_sites_and_one_k_point_eV": {"2 μB": 5.06}}, "top_of_the_host's_phonon_bands_in_r²SCAN": "1117 cm⁻¹, from the force constants of a perfect cell of 180 sites. Those lack the long-range field of the longest longitudinal optical waves, which may lie higher, or in a gap. Without that field a gap among the optical bands can also close, and a mode in it then isn't listed.", "local_modes": [{"r²SCAN_wavenumber_cm⁻¹": 736, "degeneracy": 1, "lies": "in the gap between the host's phonon bands, from 681 to 877 cm⁻¹", "motion": "It's mostly a motion of other atoms, with under a tenth of its kinetic energy on Si#1.", "shares_of_its_kinetic_energy": {"O#2": 0.61, "Si#7": 0.1, "Si#1": 0.07, "O#6": 0.06}, "moves_for_a_longest_of_1": {"Si#1": "0.00 -0.19 -0.18", "O#2": "0.00 0.59 0.81", "O#3": "-0.05 0.01 -0.15", "O#4": "0.05 0.01 -0.15", "O#5": "0.00 -0.11 0.08", "O#6": "0.00 -0.30 0.11", "Si#7": "0.00 -0.03 -0.31"}, "changes_of_bonds_with_those_moves": {"Si#1–O#2": 1.25, "Si#1–O#6": 0.28, "Si#1–Si#7": -0.15}, "isotopes_in_r²SCAN": [{"change": "³⁰Si in place of ²⁸Si at Si#1", "wavenumber_cm⁻¹": 735, "shift_cm⁻¹": -1.6}, {"change": "¹⁸O in place of ¹⁶O at O#2", "wavenumber_cm⁻¹": 713, "shift_cm⁻¹": -23.5}], "by_method_with_96_sites_and_one_k_point_cm⁻¹": {"r²SCAN": 758, "HSE06": 777, "PBEsol": 707, "RPBE": 708}, "methods'_range_as_%_of_their_mean": 9.5}], "light_atoms_in_r²SCAN": [{"atom": "Si#1", "neighbours_Å": {"O#2": 1.726, "O#3": 1.787, "O#4": 1.788, "O#5": 1.793, "O#6": 1.976, "Si#7": 2.589}, "principal_axes": [{"axis": "0.00 0.21 0.98", "force_constant_eV/Å²": 25.6, "own_wavenumber_cm⁻¹": 499, "quartiles_cm⁻¹": [240, 430, 690]}, {"axis": "1.00 0.00 0.00", "force_constant_eV/Å²": 24.4, "own_wavenumber_cm⁻¹": 487, "quartiles_cm⁻¹": [370, 460, 570]}, {"axis": "0.00 0.98 -0.21", "force_constant_eV/Å²": 13.9, "own_wavenumber_cm⁻¹": 368, "quartiles_cm⁻¹": [190, 280, 410]}]}], "bonds_by_method_with_96_sites_and_one_k_point_Å": {"mean from Si#1 to O#2, O#3, O#4 and O#5": {"r²SCAN": 1.765, "HSE06": 1.755, "PBEsol": 1.796, "RPBE": 1.8}}, "host_crystal": {"primitive_cell_Å": ["3.2906 3.2906 2.9854", "-3.2906 -3.2906 2.9854", "3.2906 -3.2906 -2.9854"], "supercell_matrices": {"180 sites": [[3, 1, 1], [-1, 0, 2], [-2, -3, -2]], "96 sites": [[-2, 0, 0], [0, 0, -2], [-2, -2, -2]]}}, "run_times": ["r²SCAN relaxation, force constants and local modes, in VASP, in the small cell (96 atoms): 4,855 s on 16 vCPUs (AMD EPYC).", "r²SCAN relaxation, force constants and local modes, in VASP, in the main cell (180 atoms): 9,189 s on 32 vCPUs (Intel Xeon).", "r²SCAN relaxation and displacements, in VASP, in the small cell (96 atoms): 2,049 s on 16 vCPUs (Intel Xeon).", "HSE06 relaxation and displacements, in VASP, in the small cell (96 atoms): 3,582 s on 32 vCPUs (AMD EPYC).", "PBEsol relaxation and displacements, in VASP, in the small cell (96 atoms): 583 s on 16 vCPUs (AMD EPYC).", "RPBE relaxation and displacements, in VASP, in the small cell (96 atoms): 1,089 s on 16 vCPUs (Intel Xeon).", "r²SCAN single point at another spin, in VASP, in the small cell (96 atoms): 496 s on 16 vCPUs (AMD EPYC)."]}